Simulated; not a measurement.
{"formula": "SrGe2O5", "space_group": "C2/c", "property": "dielectric response", "method": {"name": "r²SCAN perturbation theory, at 0 K", "program": "dft", "known_error": "In our tests against measurements, in r²SCAN, electronic permittivities of main-group and closed-shell compounds were typically 4% too high (65 crystals), and static ones under 20 were 4% off (85, mostly measured at room temperature)."}, "notes": ["The indices and the reflectance, at normal incidence, hold well below the gap and above the vibrations, and the polarisability is by Clausius and Mossotti's relation. A single permittivity is a mean over directions, and the single index and the reflectance follow from the mean electronic permittivity. The principal indices are listed lowest first, and the birefringence is their spread.", "Tensors have x along a and y in the plane of a and b, and a Born tensor is that of the atom at its site's listed position, with a row for each direction of the field. An element's sites are numbered in the structure's order.", "The listed frequencies are harmonic, at Γ and transverse, with each degenerate set given once. Stability away from Γ wasn't calculated.", "The remaining notes are on the crystal's structure and ground state.", "The gap in r²SCAN is typically 20 to 30% too narrow, by our tests."], "values": {"static_permittivity": 12.2, "electronic_permittivity": 3.58, "ionic_permittivity": 8.6, "refractive_index": 1.89, "principal_refractive_indices": [1.856, 1.907, 1.909], "birefringence": 0.052, "reflectance_below_the_gap": 0.095, "electronic_polarisability_Å3_per_formula_unit": 10.6, "static_permittivity_tensor": [[15.0, 0, 0.9], [0, 11.0, 0], [0.9, 0, 10.5]], "electronic_permittivity_tensor": [[3.47, 0, 0.06], [0, 3.64, 0], [0.06, 0, 3.61]], "born_charges_e": [{"site": "Sr", "mean": 2.51, "tensor": [[2.52, 0, 0.1], [0, 2.68, 0], [0.05, 0, 2.32]]}, {"site": "Ge1", "mean": 4.37, "tensor": [[4.31, 0.5, -0.19], [0.5, 4.38, -0.15], [0.45, 0.09, 4.42]]}, {"site": "Ge2", "mean": 3.31, "tensor": [[3.1, 0, 0.48], [0, 3.58, 0], [-0.12, 0, 3.25]]}, {"site": "O1", "mean": -2.06, "tensor": [[-1.59, 0, 0.58], [0, -1.9, 0], [0.45, 0, -2.69]]}, {"site": "O2", "mean": -2.04, "tensor": [[-1.82, 0.22, 0.11], [0.23, -2.39, -0.47], [0.14, -0.47, -1.9]]}, {"site": "O3", "mean": -2.03, "tensor": [[-2.35, -0.56, -0.59], [-0.48, -1.98, -0.23], [-0.56, -0.3, -1.75]]}], "infrared_active_frequencies_cm-1": [105, 161, 167, 197, 211, 225, 249, 251, 279, 305, 308, 330, 331, 383, 401, 443, 475, 478, 538, 684, 716, 719, 785, 796], "permittivity_that_each_adds": [1.11, 0.24, 0.02, 0.08, 2.17, 0.28, 0.46, 0.65, 0.06, 0.51, 0.01, 0.42, 0.69, 0.2, 0.35, 0.14, 0.2, 0.22, 0.05, 0.23, 0.19, 0.31, 0.01, 0.01], "other_optical_frequencies_cm-1": [59, 116, 139, 163, 223, 229, 262, 283, 295, 341, 351, 399, 437, 459, 485, 524, 632, 678, 704, 794, 854], "highest_polar_longitudinal_frequency_cm-1": 839}, "structure": {"cell": {"a": 6.701, "b": 8.995, "c": 6.923, "beta": 112.67}, "sites": [["Sr", "4e", 0, 0.3352, 0.25], ["Ge", "4a", 0, 0, 0], ["Ge", "4e", 0, 0.6918, 0.25], ["O", "4e", 0, 0.063, 0.25], ["O", "8f", 0.1008, 0.1963, 0.6], ["O", "8f", 0.1957, 0.4279, 0.9248]], "relaxed_in": "r²SCAN", "starting_structure": "a guess, made by putting other elements into another crystal's structure, and relaxing or resizing it with learned potentials"}, "ground_state": {"method": "r²SCAN", "program": "dft", "energy_above_hull_meV_per_atom": 11, "magnetic_order": "none"}, "notes_on_the_results": {"notes": ["Of the 8.60 that the ions add to the mean permittivity, 2.17 comes from the vibration at 211 cm⁻¹ (kinetic energy 73% Ge and 20% O), 1.11 from that at 105 cm⁻¹ (64% Sr, 21% Ge and 15% O) and 0.69 from that at 331 cm⁻¹ (55% Ge and 41% O). The polar vibrations' mean frequency, weighted by what each adds and taken over inverse squares, is 203 cm⁻¹.", "The lowest optical vibration's kinetic energy is 73% Sr, 13% O and 13% Ge, and the highest one's 93% O.", "The structure's symmetry forbids piezoelectricity."]}, "run_times": {"this_property": ["r²SCAN DFPT Γ-point phonons, permittivity and Born charges with their ground state (16 atoms, 48 k-points, further k-points of its own for the field's response): 33 s on 16 vCPUs (AMD EPYC)."]}}